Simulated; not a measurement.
{"reaction": "InCl3 + CH3CH(CH3)OH → In(CH3CH(CH3)O)Cl2 + HCl", "what": "Protolysis in the gas: the CH3CH(CH3)O of CH3CH(CH3)OH takes the place of Cl on In, and that leaves with its H.", "abbreviations": {"CH3CH(CH3)O": "isopropoxide"}, "about": "One reaction of two uncharged molecules in the gas. The first is a precursor for atomic layer or chemical vapour deposition, a fragment of one or the product of its earlier exchanges, and the other a co-reactant, etchant, by-product or radical that it may meet. Such reactions run where doses overlap, and are only analogues of those on a surface. The reaction was listed by rule, so the same pair may react faster in another way, and its molecules may never have been made. Each is taken as a monomer, though some, such as BH3 and many of Al's, dimerise. Formulas show which atoms are joined, and no multiple bonds.", "method": {"program": "PySCF 2.15.1, in Gaussian basis sets with density fitting. Elements beyond Kr have scalar-relativistic core potentials, and lighter ones no relativity.", "search": "The learned potential OrbMol-v2 searched each molecule's shapes, conformers and spins. It sought the path from random guesses with the bonds half made, and by drawing the free molecules together, and followed each saddle down on both sides. Isomers of one complex are taken to interconvert freely.", "structures": "The lowest few forms of each molecule and the lowest path's saddles were relaxed in ωB97X-D3(BJ), in def2-TZVP with def2-SVP on C and H. So were that path's intermediates, and the reactants' complex and the deepest one where the potential binds them by over 34 kJ/mol, in one whole spin. That functional also gave the harmonic vibrations (by finite differences), the dipoles, the Mayer bond orders and the Hirshfeld charges, whose free atoms are spherical, spin-restricted Hartree–Fock ones.", "energies": "Single points on those structures in def2-TZVPD, with no counterpoise correction. ωB97M-V is the main method, and each molecule has the spin that is lowest in it. Open shells are unrestricted, and so is a singlet saddle, pair's complex or molecule with a partly filled d shell, where ωB97X-D3(BJ) finds that lower. Those states were tested for stability only in that functional, from which the others start. The d⁰ molecules of Cr, Ru and Os were tested too, unless a doubt says otherwise, but are taken as open shells only where all four functionals prefer that by 8 kJ/mol or more, since exact exchange favours it. Other singlet molecules are restricted and untested. r²SCAN has no exact exchange, and usually puts barriers too low. Spin–orbit coupling is left out, but for the levels of free O, OH and halogen atoms, which are from separate first-order PBE0 runs in our DFT code.", "CCSD(T)": "On restricted Hartree–Fock orbitals with a frozen core, in def2-TZVPP, plus MP2's change on going to def2-QZVPP. It isn't extrapolated to a complete basis. Transition metals' outer s and p shells, and the d shells of Ga to Br and In to I, are correlated in these valence bases with no counterpoise correction, which overbinds their saddles and complexes (by up to 26 kJ/mol, or 39%, in a few tests in MP2).", "thermal_terms": "Ideal gases at 1 bar, of rigid rotors with unscaled harmonic vibrations, each in one conformer. The entropy of modes under about 100 cm⁻¹ is damped by Grimme's formula. All the methods share these terms.", "rates": "Transition-state theory from the free reactants over each saddle, with Eckart's tunnelling. That is in series with their meeting, as hard spheres 5 Å across, and with the products' parting, by detailed balance with such a meeting (or for a single product, with its falling apart at kT/h). They're forward rates, in the limit of high pressure, with any complex in a steady state. An error of 10 kJ/mol changes one eightfold at 300 °C. The shared entropies' error can be tenfold too, and isn't in the spread."}, "known_errors": ["Against measurements on small molecules, ωB97M-V missed three of our five marks. Its reaction enthalpies are off by 7 kJ/mol on average (8%) in 27 cases with no transition metal, which passed, and by 20 (24%) in 14 with one, which missed. Its 16 rates of abstraction are off threefold on average, which passed. Its 12 other rates are off twentyfold, and their changes between like cases by 106%, which missed. The worst are its only two of transition metals: Ti(NMe2)4 with NH3 is ten million times too slow, for no known reason, and Fe(CO)4 with H2, which changes spin, 20,000 times too fast. Its 20 activation energies are off by 7 kJ/mol (42%), which missed. In that order CCSD(T), which lacks that Ti case, is off by 6%, 16%, elevenfold, eightfold and 21%. Four more cases have no calculated rate. Nearly all the rates are of silanes and germanes, and none is of Mo, W, Ru, Rh or Ir, nor of an exchange between centres, a silylation, an addition to an oxo or a transfer of O.", "In 47 random cases with a rate, most of them small, a separate search from other random starts gave one over ten times higher in 1 (2%), by 300,000 times, and over ten times lower in 2.", "DFT refines only the potential's lowest saddle for a stage, unless that fails. "], "molecules": {"InCl3": {"spin": "singlet", "reacting_bonds": ["In–Cl 2.28 Å, order 1.06"], "charges_e": ["In +0.67"], "dipole_D": 0.01, "symmetry_number": 6}, "CH3CH(CH3)OH": {"spin": "singlet", "reacting_bonds": ["H–O 0.96 Å, order 0.98"], "dipole_D": 1.7, "symmetry_number": 1}, "In(CH3CH(CH3)O)Cl2": {"spin": "singlet", "reacting_bonds": ["In–O 1.95 Å, order 1.00"], "charges_e": ["In +0.69"], "dipole_D": 2.67, "symmetry_number": 1}, "HCl": {"spin": "singlet", "reacting_bonds": ["H–Cl 1.28 Å, order 0.99"], "dipole_D": 1.26, "symmetry_number": 1}}, "reaction_enthalpy_at_298_K_kJ_mol": {"ωB97M-V": 73.1, "PW6B95-D3(BJ)": 74.0, "PBE0-D3(BJ)": 76.0, "r²SCAN-D4": 69.6, "CCSD(T)": 65.2, "range": "10.8 kJ/mol, 15% of their mean size", "signs": "agree"}, "of_which_zero_point_kJ_mol": -11.2, "reaction_entropy_at_298_K_J_mol_K": -25.9, "ωB97M-V_reaction_free_energy_at_1_bar_kJ_mol": {"100 °C": 83.3, "200 °C": 86.7, "300 °C": 90.1, "400 °C": 93.4}, "paths": [{"whole_spin": "singlet", "tries": 72, "path": "The lowest found. A lower one may exist.", "stages": [{"no_barrier": "On the potential the free products can fall together into the reactants' complex with no barrier. ωB97X-D3(BJ) single points at 23 places on that approach, from +2 to -203 kJ/mol over those molecules in their lowest spins, show none over 4 kJ/mol, though one between two of them wouldn't show, and that functional and basis tend to bind more than ωB97M-V does."}], "lowest_complexes_found": [{"what": "the reactants' complex", "enthalpy_over_the_free_reactants_at_298_K_kJ_mol": {"ωB97M-V": -103.7, "PW6B95-D3(BJ)": -95.6, "PBE0-D3(BJ)": -97.8, "r²SCAN-D4": -101.4, "range": "8.1 kJ/mol, 8% of their mean size", "signs": "agree"}, "entropy_at_298_K_J_mol_K": -162.1, "parting": ["In–Cl 2.32 Å, order 0.96", "H–O 0.97 Å, order 0.94"], "forming": ["In–O 2.23 Å, order 0.33", "H–Cl 2.93 Å, order 0.00"], "charge_on_the_first_reactants_atoms_e": -0.26}]}], "rates": {"no_saddle": "The methods enter only by the reaction's free energy, so their agreement says nothing of the rate's error.", "°C": [100, 200, 300, 400], "log10_rate_constant_cm3_per_molecule_and_s": {"ωB97M-V": [-21.1, -18.9, -17.5, -16.5], "PW6B95-D3(BJ)": [-21.2, -19.0, -17.6, -16.6], "PBE0-D3(BJ)": [-21.5, -19.2, -17.8, -16.8], "r²SCAN-D4": [-20.6, -18.5, -17.2, -16.3], "CCSD(T)": [-20.0, -18.1, -16.8, -15.9], "range": [1.5, 1.1, 1.0, 0.9]}, "ωB97M-V_log10_chance_per_collision": [-11.6, -9.5, -8.1, -7.2], "ωB97M-V_limited_at_300_°C_by": "the products' parting, so this is only a ceiling, and the need to line up can make the real rate far lower"}, "run_times": ["search over shapes, conformers and spins, with the learned potential OrbMol-v2, 4 runs (2 to 14 atoms): 10 to 55 s each on 4 vCPUs (AMD EPYC).", "ωB97X-D3(BJ) relaxations and vibrations, and single points in four functionals, in PySCF, 2 runs (4 to 14 atoms): 74 to 621 s each on 8 vCPUs (AMD EPYC).", "ωB97X-D3(BJ) relaxations and vibrations, and single points in four functionals, in PySCF, 2 runs (2 to 12 atoms): 8 to 201 s each on 4 vCPUs (AMD EPYC).", "search for a reaction's path, with the learned potential OrbMol-v2 (16 atoms): 405 s on 16 vCPUs (AMD EPYC).", "ωB97X-D3(BJ) single points along a path, in PySCF (16 atoms): 305 s on 8 vCPUs (Intel Xeon).", "ωB97X-D3(BJ) relaxation of a complex, its vibrations, and single points in four functionals, in PySCF (16 atoms): 1,125 s on 8 vCPUs (Intel Xeon).", "CCSD(T) in a triple-zeta basis, and MP2 in that and a quadruple-zeta one, in PySCF, 2 runs (4 to 12 atoms): 120 to 253 s each on 8 vCPUs (AMD EPYC, Intel Xeon).", "CCSD(T) in a triple-zeta basis, and MP2 in that and a quadruple-zeta one, in PySCF (14 atoms): 2,454 s on 16 vCPUs (AMD EPYC).", "CCSD(T) in a triple-zeta basis, and MP2 in that and a quadruple-zeta one, in PySCF (2 atoms): 4 s on 4 vCPUs (AMD EPYC)."]}